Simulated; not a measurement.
{"property": "nucleation of a metal on a surface: a small cluster, flat against heaped", "metal": "Rh", "atoms": 6, "substrate": "α-cristobalite SiO₂(101) with 4.9 NH₂ per nm²", "series": ["Rh clusters on α-cristobalite SiO₂(101) with 4.9 NH₂ per nm², by the number of atoms", "Clusters of 6 atoms on α-cristobalite SiO₂(101) with 4.9 NH₂ per nm², by the metal", "Clusters of 6 Rh atoms, by the substrate"], "slab": "The slab was cut from the bulk crystal, with two sheets of tetrahedra. Its lowest layers are held at the bulk's places, and their cut bonds are capped with H. Its top was annealed with the learned potential PET-MAD-S 1.6, and r²SCAN+rVV10 then chose among several forms. Its cell has 120 atoms. Its top sheet keeps the crystal's tilts. So a structure in which the slab's atoms have moved far can count some of that gain as binding.", "method": "Plane-wave PAW DFT, with a dipole correction, a 2×2 k-mesh and 0.03 eV of Gaussian smearing, from which the energies are extrapolated to none. r²SCAN+rVV10 (cutoff 570 eV) chose the structures. PBEsol (510 eV) and rev-vdW-DF2 (510 eV) relaxed those again wherever they give a value, with no wider search. All are on r²SCAN+rVV10's lattice. HSE06+D3(BJ) (510 eV) gives single points on r²SCAN+rVV10's structures. In the DFT code each final energy had a search for lower electronic states with collinear spins, which doesn't try every magnetic order. There is no spin–orbit, zero-point or thermal term, and no vibrations were calculated. The free atom is in each method's lowest state, which needn't be the real atom's.", "search": "The learned potentials PET-MAD-S v1.6.0 and PET-OMat-S v1.0.0 (with D3) and a third one relaxed 546 random, grown and altered starts, and any that split or came within 4.3 Å of its periodic image was dropped. r²SCAN+rVV10 at 450 eV on a 1×1 k-mesh shifted off Γ began to relax 16 of their low structures, and went on with 5, of which 2 had the full settings. A potential also chose some of the relaxations' steps, but every structure here ends on DFT's own forces (at most 0.06 eV/Å, or 0.08 in the other relaxed methods).", "definitions": "A cluster is heaped if an atom sits on top of others, or stands over 1.2 Å above one and clearly further from the slab, so an upright one counts. Any other is called flat, and can be tilted, puckered or even three-dimensional. Either may be a saddle. One under which a bond of the slab has parted counts apart, as reacted. Reactions, alloying and defects weren't searched for. But for their difference, the energies are of the lower of flat and heaped, and a positive binding is a gain.", "known_errors": "This method missed our own marks against measurements. In r²SCAN+rVV10, dimers' binding on metals had a median error of 47% (0.09 eV; always guessing the measured median gives 34%), too strong in 6 of 14, with the right sign in 10 of 11 changes over 0.1 eV. Lone atoms' binding, nearly all on metals, had a median error of 26% (0.53 eV; always guessing the measured median gives 15%), too strong in 21 of 26, with the right sign in 48 of 62 changes over 0.1 eV. Whether the flat cluster of six is the lower gave the observed wetting in 50 of 59 pairs, and wrongly said 'wets' in 9 and 'does not wet' in 0, while guessing that metals alone are wetted gets 50. No nitride, silica or passivated face was among these. A search of twice the effort from another seed, on 25 random pairs of this sort, ended over 0.1 eV lower for 8 of 129 structures and as much higher for 1 (by at most 1.2 eV, or 11% of that one's binding against free atoms). It found 6 forms that the first hadn't, and missed 3. With a denser mesh (and a metal one layer thicker) or a wider sheet, the binding per atom of 12 clusters of four against free atoms moved by at most 0.09 eV (2%). Heaped less flat moved by at most 0.11 eV (10% of its mean size), but for one case whose new search missed the lowest heap, by 2.0 eV.", "doubts": ["Some of these results are doubtful; see the notes after them."], "note": "Its flat form's atoms differ in height by 1.5 Å, so that form isn't a level layer.", "energies_eV": {"heaped less flat, for the whole cluster (positive if flat is lower)": {"r²SCAN+rVV10": -1.55, "PBEsol": -0.8, "rev-vdW-DF2": -1.08, "HSE06+D3(BJ)": -1.47}, "binding per atom, against lone adatoms": {"r²SCAN+rVV10": 1.08, "PBEsol": 1.05, "rev-vdW-DF2": 1.15, "HSE06+D3(BJ)": 0.69}, "binding of the last atom, against a lone adatom": {"r²SCAN+rVV10": 1.85, "PBEsol": 1.16, "rev-vdW-DF2": 1.49}, "energy per atom over the bulk metal": {"r²SCAN+rVV10": 2.48, "PBEsol": 2.64, "rev-vdW-DF2": 2.49}, "binding per atom, against free atoms": {"r²SCAN+rVV10": 3.31, "PBEsol": 4.04, "rev-vdW-DF2": 3.62, "HSE06+D3(BJ)": 2.7}, "binding against two clusters, of 4 and 2 atoms": {"r²SCAN+rVV10": 2.28, "PBEsol": 1.26, "rev-vdW-DF2": 1.83, "HSE06+D3(BJ)": 1.57}, "binding against two clusters, of 3 and 3 atoms": {"r²SCAN+rVV10": 3.37, "PBEsol": 3.04, "rev-vdW-DF2": 3.13}}, "agreement_on_the_sign": {"heaped less flat, for the whole cluster (positive if flat is lower)": "all 4 methods agree", "binding per atom, against lone adatoms": "all 4 methods agree"}, "structures_in_r²SCAN+rVV10": {"surface_cell_ang": [[12.86, 0.0], [-2.05, 12.69]], "flat": {"shape": "three-dimensional", "raised_atoms": 0, "distances_between_neighbours_ang": [2.36, 2.41, 2.45, 2.47, 2.47, 2.48, 2.51, 2.58, 2.59], "each_atom's_nearest_in_the_slab_ang": ["N 2.19, Si 2.43", "N 1.98", "Si 2.49, N 2.73", "N 2.19", "N 2.14", "N 2.27, H 2.61"], "heights_over_the_clean_slab's_highest_atom_but_H_ang": [0.29, 1.79, 1.02, 0.58, 0.97, 0.55], "largest_move_of_a_slab_atom_but_H_ang": 1.68, "bader_charge_e": -0.17, "atoms'_Hirshfeld_moments_muB": [0.1, 0.3, 0.7, -1.0, 0.8, 1.1], "moment_of_the_cell_muB": 2.0, "highest_filled_and_lowest_empty_level_on_the_mesh_from_the_vacuum_eV": [-3.53, -3.03], "binding_within_the_cluster_lifted_off_and_frozen_eV": 14.5, "binding_of_that_frozen_cluster_to_the_slab_eV": 3.8, "distance_to_its_periodic_image_ang": 7.0, "atoms_from_its_middle_ang": ["Rh -0.87 -0.83 -0.58", "Rh 1.03 -1.49 0.93", "Rh 0.98 0.83 0.15", "Rh -0.26 -3.21 -0.29", "Rh -1.37 1.61 0.11", "Rh 0.48 3.09 -0.32"], "nearest_slab_atoms_ang": ["N 2.16 -1.48 -0.70", "N -3.15 2.50 -0.67", "N 0.86 -4.90 -1.11", "N -2.87 -1.38 -1.27", "N 2.03 4.51 -1.17", "Si 1.04 -0.40 -2.01", "H 2.30 -2.44 -1.00", "H 3.07 -1.04 -0.59", "H -3.14 -2.05 -0.55", "H 2.78 4.30 -0.51", "H 1.81 -4.72 -0.78", "H -3.30 3.35 -0.14", "H 0.52 -5.70 -0.58", "H -3.48 -0.57 -1.19", "H 1.71 5.46 -1.00", "H -4.04 1.99 -0.63", "O -1.42 3.84 -2.34", "O 0.01 0.59 -2.98", "O 2.48 0.42 -2.35", "Si -2.69 2.84 -2.33", "O -2.05 -3.45 -2.83", "Si -2.82 -2.04 -2.89", "Si 2.38 4.14 -2.85", "O 1.13 -1.63 -3.18", "O 0.97 3.87 -3.57"]}, "heaped": {"shape": "three-dimensional", "raised_atoms": 2, "distances_between_neighbours_ang": [2.43, 2.43, 2.45, 2.56, 2.57, 2.57, 2.58, 2.58, 2.58, 2.59, 2.6, 2.61], "each_atom's_nearest_in_the_slab_ang": ["H 3.82", "N 2.24, H 2.57", "H 2.31, N 2.36", "N 2.25, H 2.41", "N 2.23", "H 4.04"], "heights_over_the_clean_slab's_highest_atom_but_H_ang": [3.17, 1.01, 1.51, 1.05, 0.77, 3.0], "largest_move_of_a_slab_atom_but_H_ang": 0.58, "bader_charge_e": -0.16, "atoms'_Hirshfeld_moments_muB": [1.5, 1.3, 1.3, 1.1, 1.1, 1.5], "moment_of_the_cell_muB": 8.0, "highest_filled_and_lowest_empty_level_on_the_mesh_from_the_vacuum_eV": [-3.39, -2.78], "binding_within_the_cluster_lifted_off_and_frozen_eV": 16.61, "binding_of_that_frozen_cluster_to_the_slab_eV": 3.23, "distance_to_its_periodic_image_ang": 8.4, "atoms_from_its_middle_ang": ["Rh 0.38 -1.09 1.41", "Rh 1.17 0.09 -0.74", "Rh -1.35 -0.19 -0.24", "Rh 0.16 -2.27 -0.70", "Rh -0.44 2.12 -0.98", "Rh 0.08 1.33 1.25"], "nearest_slab_atoms_ang": ["N -1.15 3.96 -2.02", "N 2.69 0.98 -2.13", "N 0.58 -4.31 -1.55", "H -2.18 -2.09 -1.23", "N -2.89 -1.40 -1.55", "H 2.45 1.96 -1.96", "H -2.04 4.17 -1.58", "H -0.30 -4.80 -1.41", "H -0.48 4.68 -1.75", "H 1.29 -4.70 -0.94", "H 3.62 0.82 -1.74", "H 1.76 3.98 -1.40", "H -3.81 -1.59 -1.18", "O -0.30 2.31 -4.01", "O -1.44 -0.04 -3.33", "Si 0.98 -4.03 -3.21", "Si -1.24 3.59 -3.73", "O -0.28 -3.21 -3.78", "Si 2.55 0.44 -3.76", "Si -2.75 -0.95 -3.20"]}}, "states_in_HSE06+D3(BJ)": {"flat": {"moment_of_the_cell_muB": 2.0, "highest_filled_and_lowest_empty_level_on_the_mesh_from_the_vacuum_eV": [-3.83, -2.37]}, "heaped": {"moment_of_the_cell_muB": 8.0, "highest_filled_and_lowest_empty_level_on_the_mesh_from_the_vacuum_eV": [-3.66, -2.18]}, "clean slab": {"band_edges_from_the_vacuum_on_a_2x2_mesh_through_Gamma_eV": [-6.7, -0.61]}, "D3's_part_of_heaped_less_flat_which_can_jump_with_coordination_eV": 0.43}, "lone_adatom": {"binding_against_the_free_atom_eV": {"r²SCAN+rVV10": 2.23, "PBEsol": 2.98, "rev-vdW-DF2": 2.47, "HSE06+D3(BJ)": 2.0}, "in_r²SCAN+rVV10": {"each_atom's_nearest_in_the_slab_ang": ["N 2.08, N 2.11"], "heights_over_the_clean_slab's_highest_atom_but_H_ang": [0.01], "largest_move_of_a_slab_atom_but_H_ang": 0.56, "bader_charge_e": -0.05, "atoms'_Hirshfeld_moments_muB": [0.9], "moment_of_the_cell_muB": 1.0, "highest_filled_and_lowest_empty_level_on_the_mesh_from_the_vacuum_eV": [-3.23, -2.06]}}, "free_atom's_unpaired_electrons": {"r²SCAN+rVV10": 3.0, "PBEsol": 3.0, "rev-vdW-DF2": 3.0, "HSE06+D3(BJ)": 3.0}, "bulk_metal_cohesive_energy_eV": {"r²SCAN+rVV10": 5.79, "PBEsol": 6.67, "rev-vdW-DF2": 6.11}, "clean_slab_in_r²SCAN+rVV10": {"band_edges_from_the_vacuum_on_a_2x2_mesh_through_Gamma_eV": [-5.94, -0.5]}, "other_runs": "Those of the lone adatom, the clean slab and the other references are in this pair's record of two atoms, and each smaller cluster's in its own.", "notes_on_the_results": {"doubts": ["Under the flat cluster of 5, a slab atom over 4.5 Å away moved by 0.9 Å, so its energy may include a change of the surface itself.", "Under the flat cluster, a slab atom over 4.5 Å away moved by 0.9 Å, so its energy may include a change of the surface itself.", "Under the heaped cluster, a slab atom over 4.5 Å away moved by 1.0 Å, so its energy may include a change of the surface itself.", "The lowest cluster of 2 lies at another depth than this size's, by over 1.5 Å. So a binding that counts from such a one includes a change of place, and can be large and of either sign.", "With 3 and 4 Rh a reacted structure lies lower in r²SCAN+rVV10, so the intact ones that the energies use are only metastable.", "The program questioned the state or energy of the flat cluster in PBEsol (unconfirmed_state) and the heaped cluster in PBEsol (unconfirmed_state)."]}, "run_times": ["relaxations with a learned potential, and not DFT, 4 runs (126 atoms): 2 to 46 s each on one shared H100.", "search for a cluster's structures on the learned potential PET-MAD-S v1.6.0 (126 atoms): 1,174 s on 8 vCPUs (Intel Xeon).", "search for a cluster's structures on the learned potential PET-OMat-S v1.0.0 (126 atoms): 1,244 s on 8 vCPUs (AMD EPYC).", "r²SCAN+rVV10 points of a first look at a cluster (first steps chosen on PET-OMat-S v1.0.0, corrected to them), in the DFT code, 8 runs (126 atoms): 203 to 696 s each on 8 vCPUs (AMD EPYC, AMD EPYC 9755, Intel Xeon).", "r²SCAN+rVV10 points of a first look at a cluster, in the DFT code, 4 runs (126 atoms): 276 to 816 s each on 8 vCPUs (AMD EPYC, AMD EPYC 9755, Intel Xeon).", "r²SCAN+rVV10 points of a first look at a cluster (first steps chosen on PET-MAD-S v1.6.0, corrected to them), in the DFT code, 4 runs (126 atoms): 418 to 1,224 s each on 8 vCPUs (AMD EPYC 9755, Intel Xeon).", "r²SCAN+rVV10 points that relax a cluster (first steps chosen on PET-OMat-S v1.0.0, corrected to them), in the DFT code, 2 runs (126 atoms): 664 to 715 s each on 8 vCPUs (AMD EPYC, AMD EPYC 9755).", "r²SCAN+rVV10 points that relax a cluster, in the DFT code, 3 runs (126 atoms): 386 to 874 s each on 8 vCPUs (AMD EPYC 9755, Intel Xeon).", "r²SCAN+rVV10 points that relax a cluster, with the search for lower states (first steps chosen on PET-OMat-S v1.0.0, corrected to them), in the DFT code (126 atoms): 1,485 s on 16 vCPUs (Intel Xeon).", "r²SCAN+rVV10 points that relax a cluster, with the search for lower states, in the DFT code (126 atoms): 592 s on 16 vCPUs (AMD EPYC).", "PBEsol points that relax a cluster, with the search for lower states (first steps chosen on PET-OMat-S v1.0.0, corrected to them), in the DFT code (126 atoms): 502 s on 16 vCPUs (AMD EPYC).", "rev-vdW-DF2 points that relax a cluster, with the search for lower states (first steps chosen on PET-OMat-S v1.0.0, corrected to them), in the DFT code (126 atoms): 377 s on 16 vCPUs (AMD EPYC).", "HSE06+D3(BJ) single point of a cluster on its slab, with the search for lower states, in the DFT code, 2 runs (126 atoms): 6,796 to 10,833 s each on 32 vCPUs (AMD EPYC).", "r²SCAN+rVV10 single points of a cluster lifted off its slab, with the search for lower states, in the DFT code, 2 runs (6 atoms): 942 to 1,070 s each on 8 vCPUs (AMD EPYC 9755, Intel Xeon).", "PBEsol points that relax a cluster, with the search for lower states, in the DFT code (126 atoms): 1,576 s on 16 vCPUs (Intel Xeon).", "rev-vdW-DF2 points that relax a cluster, with the search for lower states, in the DFT code (126 atoms): 1,222 s on 16 vCPUs (Intel Xeon)."]}